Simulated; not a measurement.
{"material": "Fm-3m LaMg₃(111) on Fddd RuAl₂(001)", "family": "metals on semiconductors and insulators", "design": {"substrate": "RuAl2", "film": "LaMg3", "fit": 1}, "method": "One abrupt interface between two stoichiometric slabs in vacuum, at 0 K, with the film strained to the substrate. Each crystal was relaxed beforehand in r²SCAN+rVV10 in VASP. The learned potential PET-MAD ranked its faces and endings, and with D3 chose the arrangement, and but for a ferromagnet set the film's thinning and inner displacements and each slab's far face, which DFT holds as they are. r²SCAN+rVV10 in our DFT code (PAW, 480 eV, dipole correction) relaxed up to 6 Å on each side of the interface, and the same atoms of each slab alone, for up to three pairs of endings. The values are those of the pair with the highest work of separation less what its two cuts cost in the potential. Band edges are those of the unstrained bulk crystals in HSE06, plus any spin–orbit shift from r²SCAN in VASP, lined up by the atoms' potentials in each slab's middle, and followed to the interface along any field there.", "check_against_measurements": {"summary": "The barriers were compared with published measurements on 249 pairs, whatever face was measured and with a pair's two barriers related by its measured gap, and were 0.45 eV off for electrons and 0.53 for holes (root mean square), with the largest misses on wide gaps. Their differences between two substrates under one metal beat predicting none, though for electrons only narrowly without the gaps of over 5 eV, but those between two metals on one substrate didn't: they were 0.44 eV off against 0.38, though 70% of those measured at 0.2 eV or more had the right sign. The works were compared with those of 62 pairs, mostly from liquid drops on ceramics or glass and then raised by 28% (the median by which the solid metals' calculated surface energies exceed their liquids' measured surface tensions), and were 0.76 J/m² too high on average, most of all on nitrides, SiC and diamond, and their differences were worse than predicting none (1.04 against 0.54 J/m²). The dipole is unchecked. Where two metals' barriers were calculated to differ by 0.65 eV or more, the measured difference was typically a third of that, so a ranking of metals is the calculation's, and may not hold in real contacts. The 25 electron barriers that were calculated at 0.6 eV or less, with 1.5 eV or more for holes, were 0.5 eV too low on average. About a fifth of the library was added after this comparison: most of its magnets, ordered alloys and semimetals, every crystal of over 24 atoms, and those with Pr, Nd or a noble gas. Eleven electron barriers with those metals, seven of them Cr's, were then 0.77 eV off, or 0.43 without Cr on BN, which was 2.2 eV too low. Three more were stopped unfinished.", "properties": {"electron barrier": {"bar": "missed, with an error in a change of substrate of 0.63 eV, against a bar of 0.40 and 1.31 for predicting no change", "least_change_taken_as_resolved": "0.65 eV"}, "hole barrier": {"bar": "missed, with an error in a change of substrate of 0.80 eV, against a bar of 0.40 and 1.71 for predicting no change", "least_change_taken_as_resolved": "0.8 eV"}}, "failed": {"a barrier's change between two metals on one substrate": "an error of 0.44 eV, against a bar of 0.40 and 0.38 for predicting no change", "work of separation": "an error in a change of 1.04 J/m², against a bar of 0.45 and 0.54 for predicting no change"}}, "known_limit": "Against measurements of liquid metals on crystals with a gap, this method's works of separation did worse than predicting no change. They are those of ideal, clean faces, and can be many times the measured ones, above all on diamond, SiC and nitrides. Where a line on other endings gives only their values, their warnings weren't printed. Such an ending may have a field, charge in its bands, next to no gap or rearranged atoms, as about half of those in a test of junctions did.", "warnings": ["Nothing tests whether the two crystals would react, or whether this interface could be grown. Other faces, endings or oxygen contents can give very different values."], "caution": "Some of these results are doubtful; see the notes after them.", "substrate": {"formula": "RuAl2", "space_group": "Fddd", "lattice_lengths_A": [4.699, 7.963, 8.772], "face": "(001)", "cells_in_the_ending": 1, "outer_planes_before_relaxing": "RuAl₂, RuAl₂ at 2.2 Å", "hse06_gap_eV": 0.59, "spin_orbit_coupling_included": true, "bare_ionisation_energy_eV": 4.34, "bare_electron_affinity_eV": 3.74}, "film": {"formula": "LaMg3", "space_group": "Fm-3m", "lattice_lengths_A": [7.47, 7.47, 7.47], "face": "(111)", "cells_in_the_ending": 1, "outer_planes_before_relaxing": "La, Mg at 1.1 Å, Mg at 2.2 Å", "bare_work_function_eV": 3.15}, "fit": "3 cells of LaMg₃(111) on 4 of RuAl₂(001), with [11-2] along [110], in 74.8 Å² and 168 atoms; the film is strained by +2.7% and +0.5% in the plane and −0.5% along its normal", "values": {"electron_barrier_eV": 0.85, "hole_barrier_eV": -0.26, "work_of_separation_J_per_m2": 2.45, "shortest_distance_across_A": 2.58, "interface_dipole_eV": -1.45}, "standard_errors": {"work_of_separation_J_per_m2": 0.01, "electron_barrier_eV": 0.26, "hole_barrier_eV": 0.26, "interface_dipole_eV": 0.24, "shortest_distance_across_A": 0.04}, "definitions": {"electron_barrier_eV": "The substrate's conduction edge less the Fermi level.", "hole_barrier_eV": "The Fermi level less the substrate's valence edge.", "work_of_separation_J_per_m2": "The energy to part the interface into two relaxed slabs, with the film still strained.", "shortest_distance_across_A": "The shortest distance between an atom of the substrate and one of the film.", "interface_dipole_eV": "How far joining raises the film's levels against the substrate's, from where a common vacuum level puts them.", "standard_errors": "Rough allowances for tied endings, a field in a slab or charge in r²SCAN's bands. They aren't statistical, and leave out the method's own error."}, "search": ["the learned potential PET-MAD, with D3's dispersion, relaxed 30 placings of 3 pairs of endings, and has a work of separation of 2.49 J/m² for this one", "RuAl₂ ends, before relaxing and in one cell of its face, in RuAl₂, RuAl₂ at 2.2 Å", "LaMg₃ ends, before relaxing and in one cell of its face, in La, Mg at 1.1 Å, Mg at 2.2 Å"], "other_endings": ["in the same DFT with LaMg₃ ending in Mg, La at 1.1 Å, Mg at 2.2 Å, which ranks 0.01 J/m² behind: electron barrier 0.92 eV, hole barrier −0.32 eV, dipole −0.98 eV and work of separation 2.43 J/m²", "in the same DFT with LaMg₃ ending in Mg, Mg at 1.1 Å, Mg at 2.2 Å, which ranks 0.54 J/m² behind: electron barrier 0.95 eV, hole barrier −0.36 eV, dipole −1.89 eV and work of separation 1.91 J/m²", "another pair of endings ties with the first, in this ranking or in the potential's alone, so its values could have come first"], "bonding": "shortest distance across 2.58 Å (La–Ru, the film's atom first); contacts within 1.17 times their covalent radii and 0.7 Å of both atoms' shortest: La–Ru 4.0 per nm² at 2.58–2.82 Å, Mg–Ru 2.7 per nm² at 2.77–2.81 Å, Mg–Al 2.7 per nm² at 2.78–2.79 Å, La–Al 2.7 per nm² at 3.21 Å", "structure": {"cell_A": [[9.246, 0.0, 0.0], [4.469, 8.094, 0.0], [0.0, 0.0, 50.4]], "symbols": "Ru Al Al Ru Al Al Ru Al Al Ru Al Al Ru Al Al Ru Al Al Ru Al Al Ru Al Al Ru Al Al Ru Al Al Ru Al Al Ru Al Al Ru Al Al Ru Al Al Ru Al Al Ru Al Al Ru Al Al Ru Al Al Ru Al Al Ru Al Al Ru Al Al Ru Al Al Ru Al Al Ru Al Al Ru Al Al Ru Al Al Ru Al Al Ru Al Al Ru Al Al Ru Al Al Ru Al Al Ru Al Al Ru Al Al Ru Al Al Ru Al Al Ru Al Al Ru Al Al Ru Al Al Ru Al Al Ru Al Al Ru Al Al Ru Al Al Ru Al Al Ru Al Al Mg Mg Mg La Mg Mg Mg La Mg Mg Mg La Mg Mg Mg La Mg Mg Mg La Mg Mg Mg La Mg Mg Mg La Mg Mg Mg La Mg Mg Mg La", "substrate_atoms": 132, "positions_from_the_learned_potential_A": [[1.12, 2.02, 7.41], [3.49, 0.65, 7.21], [3.36, 3.39, 7.21], [13.71, 8.09, 9.56], [2.26, 1.32, 9.48], [4.59, 2.72, 9.48], [6.78, 8.09, 11.71], [2.29, 2.71, 11.68], [4.57, 1.33, 11.68], [3.43, 2.02, 13.88], [5.69, 3.36, 13.88], [1.17, 0.69, 13.88], [1.12, 2.02, 16.07], [3.48, 0.69, 16.07], [3.37, 3.36, 16.07], [0.0, 0.0, 18.26], [2.26, 1.33, 18.26], [4.6, 2.72, 18.26], [2.31, 0.0, 20.45], [2.29, 2.72, 20.45], [4.57, 1.33, 20.45], [3.43, 2.02, 22.65], [5.69, 3.36, 22.65], [1.17, 0.69, 22.65], [10.36, 2.02, 24.81], [3.49, 0.69, 24.83], [3.36, 3.36, 24.82], [9.24, 0.01, 27.01], [2.26, 1.38, 27.01], [4.61, 2.71, 26.97], [2.3, 0.02, 29.07], [2.21, 2.74, 29.32], [4.55, 1.37, 29.2], [3.35, 6.07, 7.41], [5.72, 4.7, 7.21], [5.6, 7.43, 7.21], [11.48, 4.04, 9.56], [4.49, 5.37, 9.48], [6.82, 6.77, 9.48], [4.54, 4.04, 11.71], [4.52, 6.76, 11.68], [6.8, 5.38, 11.68], [5.66, 6.07, 13.88], [7.92, 7.4, 13.88], [3.41, 4.74, 13.88], [3.35, 6.07, 16.07], [5.72, 4.74, 16.07], [5.61, 7.4, 16.07], [2.23, 4.05, 18.26], [4.49, 5.38, 18.26], [6.83, 6.76, 18.26], [4.55, 4.05, 20.45], [4.52, 6.76, 20.45], [6.8, 5.38, 20.45], [5.66, 6.07, 22.65], [7.92, 7.4, 22.65], [3.41, 4.74, 22.65], [12.59, 6.08, 24.81], [5.73, 4.74, 24.83], [5.6, 7.41, 24.84], [11.48, 4.05, 26.99], [4.48, 5.4, 26.97], [6.84, 6.72, 27.02], [4.55, 4.04, 29.05], [4.55, 6.76, 29.19], [6.86, 5.34, 29.34], [5.74, 2.02, 7.41], [8.11, 0.65, 7.21], [7.99, 3.39, 7.21], [9.09, 8.09, 9.56], [6.88, 1.32, 9.48], [9.21, 2.72, 9.48], [11.4, 8.09, 11.71], [6.91, 2.71, 11.68], [9.19, 1.33, 11.68], [8.05, 2.02, 13.88], [10.31, 3.36, 13.88], [5.79, 0.69, 13.88], [5.74, 2.02, 16.07], [8.11, 0.69, 16.07], [8.0, 3.36, 16.07], [4.62, 0.0, 18.26], [6.88, 1.33, 18.26], [9.22, 2.72, 18.26], [6.93, 0.0, 20.45], [6.91, 2.72, 20.45], [9.19, 1.33, 20.45], [8.05, 2.02, 22.65], [10.31, 3.36, 22.65], [5.79, 0.69, 22.65], [5.75, 2.02, 24.81], [8.09, 0.7, 24.85], [8.0, 3.35, 24.84], [4.63, 0.0, 27.01], [6.88, 1.35, 27.08], [9.22, 2.69, 27.03], [6.93, 0.01, 29.23], [6.89, 2.73, 29.36], [9.21, 1.31, 29.33], [7.97, 6.07, 7.41], [10.34, 4.7, 7.21], [10.22, 7.43, 7.21], [6.86, 4.04, 9.56], [9.12, 5.37, 9.48], [11.44, 6.77, 9.48], [9.17, 4.04, 11.71], [9.15, 6.76, 11.68], [11.42, 5.38, 11.68], [10.29, 6.07, 13.88], [12.54, 7.4, 13.88], [8.03, 4.74, 13.88], [7.97, 6.07, 16.07], [10.34, 4.74, 16.07], [10.23, 7.4, 16.07], [6.86, 4.05, 18.26], [9.11, 5.38, 18.26], [11.46, 6.76, 18.26], [9.17, 4.05, 20.45], [9.15, 6.76, 20.45], [11.43, 5.38, 20.45], [10.29, 6.07, 22.65], [12.54, 7.4, 22.65], [8.03, 4.74, 22.65], [7.98, 6.07, 24.81], [10.34, 4.74, 24.83], [10.24, 7.4, 24.84], [6.86, 4.04, 27.01], [9.12, 5.39, 27.02], [11.46, 6.77, 27.05], [9.17, 4.04, 29.13], [9.1, 6.81, 29.26], [11.48, 5.35, 29.26], [6.5, 4.69, 43.19], [8.09, 2.0, 41.95], [9.58, 4.71, 41.62], [6.48, 4.73, 40.11], [8.07, 2.05, 38.94], [9.56, 4.74, 37.95], [6.49, 4.73, 36.85], [8.05, 2.02, 35.68], [9.54, 4.78, 35.03], [6.72, 4.8, 33.86], [7.95, 1.8, 32.2], [9.51, 4.77, 31.76], [1.93, 1.99, 43.19], [7.99, 7.4, 41.95], [5.01, 2.01, 41.62], [1.91, 2.03, 40.11], [7.97, 7.45, 38.94], [4.99, 2.04, 37.95], [1.92, 2.03, 36.85], [7.86, 7.52, 35.6], [5.02, 1.97, 34.33], [1.76, 2.32, 33.83], [5.41, 0.34, 31.62], [4.47, 3.86, 31.63], [11.07, 7.39, 43.19], [3.42, 4.7, 41.95], [4.9, 7.41, 41.62], [11.06, 7.43, 40.11], [3.39, 4.75, 38.94], [4.89, 7.44, 37.95], [11.06, 7.42, 36.85], [3.48, 4.69, 35.62], [4.73, 7.45, 34.34], [10.91, 7.26, 34.03], [12.41, 6.94, 31.59], [6.62, 7.92, 31.65]], "relaxed_positions_A": [[1.12, 2.02, 7.41], [3.49, 0.65, 7.21], [3.36, 3.39, 7.21], [13.71, 8.09, 9.56], [2.26, 1.32, 9.48], [4.59, 2.72, 9.48], [6.78, 8.09, 11.71], [2.29, 2.71, 11.68], [4.57, 1.33, 11.68], [3.43, 2.02, 13.88], [5.69, 3.36, 13.88], [1.17, 0.69, 13.88], [1.12, 2.02, 16.07], [3.48, 0.69, 16.07], [3.37, 3.36, 16.07], [0.0, 0.0, 18.26], [2.26, 1.33, 18.26], [4.6, 2.72, 18.26], [2.31, 0.0, 20.45], [2.29, 2.72, 20.45], [4.57, 1.33, 20.45], [3.43, 2.02, 22.65], [5.69, 3.36, 22.65], [1.17, 0.69, 22.65], [10.36, 2.02, 24.84], [3.49, 0.69, 24.84], [3.36, 3.36, 24.83], [9.24, -0.01, 27.05], [2.27, 1.36, 27.03], [4.6, 2.7, 26.98], [2.31, 0.01, 29.13], [2.2, 2.73, 29.33], [4.53, 1.38, 29.19], [3.35, 6.07, 7.41], [5.72, 4.7, 7.21], [5.6, 7.43, 7.21], [11.48, 4.04, 9.56], [4.49, 5.37, 9.48], [6.82, 6.77, 9.48], [4.54, 4.04, 11.71], [4.52, 6.76, 11.68], [6.8, 5.38, 11.68], [5.66, 6.07, 13.88], [7.92, 7.4, 13.88], [3.41, 4.74, 13.88], [3.35, 6.07, 16.07], [5.72, 4.74, 16.07], [5.61, 7.4, 16.07], [2.23, 4.05, 18.26], [4.49, 5.38, 18.26], [6.83, 6.76, 18.26], [4.55, 4.05, 20.45], [4.52, 6.76, 20.45], [6.8, 5.38, 20.45], [5.66, 6.07, 22.65], [7.92, 7.4, 22.65], [3.41, 4.74, 22.65], [12.59, 6.07, 24.83], [5.73, 4.73, 24.84], [5.61, 7.4, 24.85], [11.47, 4.04, 27.02], [4.47, 5.39, 26.99], [6.83, 6.72, 27.04], [4.55, 4.03, 29.1], [4.58, 6.74, 29.22], [6.88, 5.32, 29.34], [5.74, 2.02, 7.41], [8.11, 0.65, 7.21], [7.99, 3.39, 7.21], [9.09, 8.09, 9.56], [6.88, 1.32, 9.48], [9.21, 2.72, 9.48], [11.4, 8.09, 11.71], [6.91, 2.71, 11.68], [9.19, 1.33, 11.68], [8.05, 2.02, 13.88], [10.31, 3.36, 13.88], [5.79, 0.69, 13.88], [5.74, 2.02, 16.07], [8.11, 0.69, 16.07], [8.0, 3.36, 16.07], [4.62, 0.0, 18.26], [6.88, 1.33, 18.26], [9.22, 2.72, 18.26], [6.93, 0.0, 20.45], [6.91, 2.72, 20.45], [9.19, 1.33, 20.45], [8.05, 2.02, 22.65], [10.31, 3.36, 22.65], [5.79, 0.69, 22.65], [5.75, 2.01, 24.83], [8.1, 0.69, 24.86], [8.0, 3.35, 24.85], [4.63, -0.01, 27.03], [6.88, 1.34, 27.09], [9.21, 2.68, 27.05], [6.92, -0.02, 29.27], [6.88, 2.72, 29.36], [9.2, 1.28, 29.33], [7.97, 6.07, 7.41], [10.34, 4.7, 7.21], [10.22, 7.43, 7.21], [6.86, 4.04, 9.56], [9.12, 5.37, 9.48], [11.44, 6.77, 9.48], [9.17, 4.04, 11.71], [9.15, 6.76, 11.68], [11.42, 5.38, 11.68], [10.29, 6.07, 13.88], [12.54, 7.4, 13.88], [8.03, 4.74, 13.88], [7.97, 6.07, 16.07], [10.34, 4.74, 16.07], [10.23, 7.4, 16.07], [6.86, 4.05, 18.26], [9.11, 5.38, 18.26], [11.46, 6.76, 18.26], [9.17, 4.05, 20.45], [9.15, 6.76, 20.45], [11.43, 5.38, 20.45], [10.29, 6.07, 22.65], [12.54, 7.4, 22.65], [8.03, 4.74, 22.65], [7.97, 6.07, 24.84], [10.33, 4.74, 24.84], [10.24, 7.4, 24.84], [6.86, 4.03, 27.04], [9.11, 5.36, 27.05], [11.44, 6.76, 27.06], [9.17, 4.0, 29.19], [9.11, 6.82, 29.25], [11.48, 5.34, 29.27], [6.48, 4.71, 43.28], [8.07, 2.02, 42.04], [9.55, 4.73, 41.72], [6.46, 4.75, 40.2], [8.05, 2.07, 39.04], [9.54, 4.76, 38.04], [6.47, 4.74, 36.94], [8.01, 2.02, 35.7], [9.55, 4.78, 35.07], [6.72, 4.78, 33.94], [8.05, 1.97, 32.21], [9.56, 4.94, 31.81], [1.91, 2.01, 43.28], [7.97, 7.41, 42.04], [4.98, 2.03, 41.72], [1.89, 2.05, 40.2], [7.94, 7.47, 39.04], [4.97, 2.06, 38.04], [1.9, 2.04, 36.94], [7.86, 7.5, 35.68], [4.96, 2.0, 34.35], [1.75, 2.34, 33.92], [5.5, 0.5, 31.64], [4.52, 3.98, 31.68], [11.05, 7.41, 43.28], [3.39, 4.72, 42.04], [4.88, 7.42, 41.72], [11.03, 7.44, 40.2], [3.37, 4.77, 39.04], [4.86, 7.46, 38.04], [11.04, 7.44, 36.94], [3.47, 4.72, 35.68], [4.76, 7.47, 34.41], [10.92, 7.32, 34.09], [12.44, 7.05, 31.63], [6.64, 7.98, 31.73]], "largest_force_eV_per_A": 0.071}, "notes_on_the_results": {"warnings": ["Alone, the slab of RuAl₂ has states deep in its gap, as a face that isn't fully reconstructed does. Its bare levels, the dipole and the work may therefore be far from a real surface's.", "The Fermi level has reached r²SCAN's own valence band, whose carriers hold it back, so the barriers are less sure. The edges are read just behind the relaxed atoms.", "A negative barrier's size isn't reliable, since the edges were corrected after the charge had settled, and the k-mesh misses the band's extremum. It means that there is little or no barrier, and that the other is about the gap.", "The interface has rearranged, moving an atom of Mg in LaMg₃ by 2.5 Å. The work includes that, and another search could end elsewhere."]}, "run_times": ["structure search with the learned potential PET-MAD and D3 (168 atoms): 279 s on 16 vCPUs (Intel Xeon).", "r²SCAN+rVV10 potentials and edges of a bulk crystal in our DFT code (6 atoms): 6 s on 16 vCPUs (AMD EPYC).", "HSE06 band edges of a bulk crystal in our DFT code (6 atoms): 12 s on 16 vCPUs (Intel Xeon).", "r²SCAN+rVV10 relaxation of a slab in our DFT code, 7 runs (36 to 168 atoms): 29 to 563 s each on 16 vCPUs (AMD EPYC, Intel Xeon).", "r²SCAN+rVV10 single point of a slab in our DFT code, 7 runs (36 to 168 atoms): 33 to 324 s each on 16 vCPUs (AMD EPYC, Intel Xeon)."]}